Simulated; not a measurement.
{"reaction": "Ni(acac)2 + H → Ni(CH3C(O)CHC(CH2)O)(acac) + H2", "what": "Abstraction in the gas: H takes H from C.", "abbreviations": {"acac": "acetylacetonate, C5H7O2"}, "about": "One reaction of two uncharged molecules in the gas. The first is a precursor for atomic layer or chemical vapour deposition, a fragment of one or the product of its earlier exchanges, and the other a co-reactant, etchant, by-product or radical that it may meet. Such reactions run where doses overlap, and are only analogues of those on a surface. The reaction was listed by rule, so the same pair may react faster in another way, and its molecules may never have been made. Each is taken as a monomer, though some, such as BH3 and many of Al's, dimerise. Formulas show which atoms are joined, and no multiple bonds.", "method": {"program": "PySCF 2.15.1, in Gaussian basis sets with density fitting. Elements beyond Kr have scalar-relativistic core potentials, and lighter ones no relativity.", "search": "The learned potential OrbMol-v2 searched each molecule's shapes, conformers and spins. It sought the path from random guesses with the bonds half made, and by drawing the free molecules together, and followed each saddle down on both sides. Isomers of one complex are taken to interconvert freely.", "structures": "The lowest few forms of each molecule and the lowest path's saddles were relaxed in ωB97X-D3(BJ), in def2-TZVP with def2-SVP on C and H. So were that path's intermediates, and the reactants' complex and the deepest one where the potential binds them by over 34 kJ/mol, in one whole spin. That functional also gave the harmonic vibrations (by finite differences), the dipoles, the Mayer bond orders and the Hirshfeld charges, whose free atoms are spherical, spin-restricted Hartree–Fock ones.", "energies": "Single points on those structures in def2-TZVPD, with no counterpoise correction. ωB97M-V is the main method, and each molecule has the spin that is lowest in it. Open shells are unrestricted, and so is a singlet saddle, pair's complex or molecule with a partly filled d shell, where ωB97X-D3(BJ) finds that lower. Those states were tested for stability only in that functional, from which the others start. The d⁰ molecules of Cr, Ru and Os were tested too, unless a doubt says otherwise, but are taken as open shells only where all four functionals prefer that by 8 kJ/mol or more, since exact exchange favours it. Other singlet molecules are restricted and untested. r²SCAN has no exact exchange, and usually puts barriers too low. Spin–orbit coupling is left out, but for the levels of free O, OH and halogen atoms, which are from separate first-order PBE0 runs in our DFT code.", "thermal_terms": "Ideal gases at 1 bar, of rigid rotors with unscaled harmonic vibrations, each in one conformer. The entropy of modes under about 100 cm⁻¹ is damped by Grimme's formula. All the methods share these terms.", "rates": "Transition-state theory from the free reactants over each saddle, with Eckart's tunnelling. That is in series with their meeting, as hard spheres 5 Å across, and with the products' parting, by detailed balance with such a meeting (or for a single product, with its falling apart at kT/h). They're forward rates, in the limit of high pressure, with any complex in a steady state. An error of 10 kJ/mol changes one eightfold at 300 °C. The shared entropies' error can be tenfold too, and isn't in the spread."}, "known_errors": ["Against measurements on small molecules, ωB97M-V missed three of our five marks. Its reaction enthalpies are off by 7 kJ/mol on average (8%) in 27 cases with no transition metal, which passed, and by 20 (24%) in 14 with one, which missed. Its 16 rates of abstraction are off threefold on average, which passed. Its 12 other rates are off twentyfold, and their changes between like cases by 106%, which missed. The worst are its only two of transition metals: Ti(NMe2)4 with NH3 is ten million times too slow, for no known reason, and Fe(CO)4 with H2, which changes spin, 20,000 times too fast. Its 20 activation energies are off by 7 kJ/mol (42%), which missed. In that order CCSD(T), which lacks that Ti case, is off by 6%, 16%, elevenfold, eightfold and 21%. Four more cases have no calculated rate. Nearly all the rates are of silanes and germanes, and none is of Mo, W, Ru, Rh or Ir, nor of an exchange between centres, a silylation, an addition to an oxo or a transfer of O.", "In 47 random cases with a rate, most of them small, a separate search from other random starts gave one over ten times higher in 1 (2%), by 300,000 times, and over ten times lower in 2.", "DFT refines only the potential's lowest saddle for a stage, unless that fails. "], "molecules": {"Ni(acac)2": {"spin": "triplet", "other_spins_over_it_kJ_mol": {"singlet": {"ωB97M-V": 2.5, "PW6B95-D3(BJ)": -3.7, "PBE0-D3(BJ)": 3.9, "r²SCAN-D4": -16.6}}, "reacting_bonds": ["C–H 1.10 Å, order 0.96"], "charges_e": ["Ni +0.42", "C -0.12"], "dipole_D": 0.79, "symmetry_number": 2}, "H": {"spin": "doublet", "dipole_D": 0.0, "symmetry_number": 1}, "Ni(CH3C(O)CHC(CH2)O)(acac)": {"spin": "quartet", "other_spins_over_it_kJ_mol": {"doublet": {"ωB97M-V": 5.4, "PW6B95-D3(BJ)": -0.6, "PBE0-D3(BJ)": 6.7, "r²SCAN-D4": -15.8}}, "charges_e": ["Ni +0.42"], "dipole_D": 1.26, "symmetry_number": 1}, "H2": {"spin": "singlet", "reacting_bonds": ["H–H 0.76 Å, order 1.00"], "dipole_D": 0.0, "symmetry_number": 2}}, "reaction_enthalpy_at_298_K_kJ_mol": {"ωB97M-V": -37.2, "PW6B95-D3(BJ)": -45.0, "PBE0-D3(BJ)": -37.1, "r²SCAN-D4": -59.3, "range": "22.2 kJ/mol, 50% of their mean size", "signs": "agree"}, "of_which_zero_point_kJ_mol": -8.5, "reaction_entropy_at_298_K_J_mol_K": 15.8, "ωB97M-V_reaction_free_energy_at_1_bar_kJ_mol": {"100 °C": -43.3, "200 °C": -45.4, "300 °C": -47.6, "400 °C": -49.8}, "paths": [{"whole_spin": "quartet", "tries": 224, "path": "The lowest found. A lower one may exist.", "stages": [{"saddle_between": "the reactants' complex and the products' complex, by descents on the potential, whose saddle is like this one", "imaginary_mode_cm-1": "1499i", "enthalpy_over_the_free_reactants_at_298_K_kJ_mol": {"ωB97M-V": 29.0, "PW6B95-D3(BJ)": 18.4, "PBE0-D3(BJ)": 14.1, "r²SCAN-D4": -3.9, "range": "32.9 kJ/mol, 201% of their mean size", "signs": "differ"}, "of_which_zero_point_kJ_mol": -6.7, "entropy_at_298_K_J_mol_K": -98.1, "parting": ["C–H 1.32 Å, order 0.51"], "forming": ["H–H 0.97 Å, order 0.48"], "charge_on_the_first_reactants_atoms_e": 0.0, "spin_on_them": 2.54, "structure_Å": "Ni 0.00 0.00 0.00; C -0.34 3.98 1.34; H -0.50 4.94 0.82; H 0.61 4.01 1.88; H -1.14 3.84 2.09; C -0.33 2.80 0.40; O -0.17 1.67 0.96; C -0.51 3.01 -0.98; H -0.64 4.04 -1.32; C -0.57 2.00 -1.95; C -0.82 2.36 -3.39; H 0.02 1.99 -4.00; H -1.73 1.84 -3.74; H -0.94 3.44 -3.54; O -0.43 0.75 -1.72; C 3.95 -1.41 0.45; H 4.41 -2.15 1.12; H 4.42 -0.42 0.61; H 4.15 -1.69 -0.60; C 2.46 -1.28 0.65; O 1.88 -0.45 -0.11; C 1.83 -2.07 1.64; H 2.46 -2.75 2.22; C 0.45 -2.09 1.89; C -0.09 -3.05 2.88; H -1.03 -2.73 3.34; H -0.47 -4.09 2.18; H 0.64 -3.47 3.58; O -0.42 -1.36 1.29; H -0.75 -4.87 1.68"}], "lowest_complexes_found": [{"what": "the reactants' complex", "enthalpy_over_the_free_reactants_at_298_K_kJ_mol": {"ωB97M-V": 0.5, "PW6B95-D3(BJ)": -1.7, "PBE0-D3(BJ)": -2.4, "r²SCAN-D4": -3.5, "range": "4.0 kJ/mol, of values near zero", "signs": "too near zero to tell"}, "entropy_at_298_K_J_mol_K": -63.9, "parting": ["C–H 1.10 Å, order 0.95"], "forming": ["H–H 3.52 Å, order 0.00"], "charge_on_the_first_reactants_atoms_e": -0.02, "spin_on_them": 2.04}]}], "rates": {"°C": [100, 200, 300, 400], "log10_rate_constant_cm3_per_molecule_and_s": {"ωB97M-V": [-14.9, -14.1, -13.6, -13.1], "PW6B95-D3(BJ)": [-13.5, -13.0, -12.6, -12.3], "PBE0-D3(BJ)": [-12.9, -12.5, -12.2, -12.0], "r²SCAN-D4": [-11.1, -11.0, -10.9, -10.9], "range": [3.8, 3.1, 2.7, 2.2]}, "ωB97M-V_log10_chance_per_collision": [-6.3, -5.5, -5.0, -4.6], "ωB97M-V_limited_at_300_°C_by": "a saddle", "ωB97M-V_tunnelling_factor_at_the_highest_saddle": [4.7, 2.6, 1.9, 1.6]}, "doubts": ["Some of these results are doubtful; see the notes after them."], "notes_on_the_results": {"doubts": ["Ni(acac)2 is lower as a singlet in PW6B95-D3(BJ) (4 kJ/mol) and r²SCAN-D4 (17 kJ/mol), but every method's values are for the triplet.", "Ni(CH3C(O)CHC(CH2)O)(acac) is lower as a doublet in r²SCAN-D4 (16 kJ/mol), but every method's values are for the quartet."]}, "run_times": ["search over shapes, conformers and spins, with the learned potential OrbMol-v2, 2 runs (28 to 29 atoms): 180 to 203 s each on 16 vCPUs (AMD EPYC).", "ωB97X-D3(BJ) relaxations and vibrations, and single points in four functionals, in PySCF, 2 runs (28 to 29 atoms): 9,470 to 18,964 s each on 16 vCPUs (AMD EPYC, Intel Xeon).", "ωB97X-D3(BJ) relaxations and vibrations, and single points in four functionals, in PySCF, 2 runs (1 to 2 atoms): 3 to 8 s each on 4 vCPUs (AMD EPYC).", "search over shapes, conformers and spins, with the learned potential OrbMol-v2 (2 atoms): 12 s on 4 vCPUs (Intel Xeon).", "search for a reaction's path, with the learned potential OrbMol-v2, 2 runs (30 atoms): 593 to 1,147 s each on 16 vCPUs (AMD EPYC).", "ωB97X-D3(BJ) saddle search and vibrations, and single points in four functionals, in PySCF (30 atoms): 18,134 s on 16 vCPUs (AMD EPYC).", "ωB97X-D3(BJ) relaxation of a complex, its vibrations, and single points in four functionals, in PySCF (30 atoms): 12,484 s on 16 vCPUs (AMD EPYC)."]}